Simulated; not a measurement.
{"material": "I4/m Nb₄N₅(100) on I4₁/amd YVO₄(100)", "family": "metals on semiconductors and insulators", "design": {"substrate": "YVO4", "film": "Nb4N5", "fit": 1}, "method": "One abrupt interface between two stoichiometric slabs in vacuum, at 0 K, with the film strained to the substrate. Indices are on the axes of each space group's standard setting. Each crystal was relaxed beforehand in r²SCAN+rVV10 in VASP. The learned potential PET-MAD ranked its faces and endings, and with D3 chose the arrangement, and but for magnetic metals and some other magnets set the film's thinning and inner displacements and each slab's far face, which DFT holds as they are. r²SCAN+rVV10 in our DFT code (PAW, 480 eV, dipole correction) relaxed up to 6 Å on each side of the interface, and the same atoms of each slab alone, for up to three pairs of endings. The values are those of the pair with the highest work of separation less the cost of its two cuts, which is the potential's less what the bare slabs gain in DFT. Band edges are those of the unstrained bulk crystals in HSE06, plus any spin–orbit shift from r²SCAN in VASP, lined up by the atoms' potentials in each slab's middle, and followed to the interface along any field there.", "check_against_measurements": {"summary": "The barriers were compared with published measurements on 249 pairs, whatever face was measured and with a pair's two barriers related by its measured gap, and were 0.45 eV off for electrons and 0.53 for holes (root mean square), with the largest misses on wide gaps. Their differences between two substrates under one metal beat predicting none, though for electrons only narrowly without the gaps of over 5 eV, but those between two metals on one substrate didn't: they were 0.44 eV off against 0.38, though 70% of those measured at 0.2 eV or more had the right sign. The works were compared with those of 62 pairs, mostly from liquid drops on ceramics or glass and then raised by 28% (the median by which the solid metals' calculated surface energies exceed their liquids' measured surface tensions), and were 0.76 J/m² too high on average, most of all on nitrides, SiC and diamond, and their differences were worse than predicting none (1.04 against 0.54 J/m²). The dipole is unchecked. Where two metals' barriers were calculated to differ by 0.65 eV or more, the measured difference was typically a third of that, so a ranking of metals is the calculation's, and may not hold in real contacts. The 25 electron barriers that were calculated at 0.6 eV or less, with 1.5 eV or more for holes, were 0.5 eV too low on average. About a fifth of the library was added after this comparison: most of its magnets, ordered alloys and semimetals, every crystal of over 24 atoms, and those with Pr, Nd or a noble gas. Eleven electron barriers with those metals, seven of them Cr's, were then 0.77 eV off, or 0.43 without Cr on BN, which was 2.2 eV too low. Three more were stopped unfinished.", "properties": {"electron barrier": {"bar": "missed, with an error in a change of substrate of 0.63 eV, against a bar of 0.40 and 1.31 for predicting no change", "least_change_taken_as_resolved": "0.65 eV"}, "hole barrier": {"bar": "missed, with an error in a change of substrate of 0.80 eV, against a bar of 0.40 and 1.71 for predicting no change", "least_change_taken_as_resolved": "0.8 eV"}}, "failed": {"a barrier's change between two metals on one substrate": "an error of 0.44 eV, against a bar of 0.40 and 0.38 for predicting no change", "work of separation": "an error in a change of 1.04 J/m², against a bar of 0.45 and 0.54 for predicting no change"}}, "known_limit": "Against measurements of liquid metals on crystals with a gap, this method's works of separation did worse than predicting no change. They are those of ideal, clean faces, and can be many times the measured ones, above all on diamond, SiC and nitrides. Our DFT code often warns that a k-mesh, which is shifted off Γ, lacks the crystal's symmetry. For 107 bulk crystals with that warning, the HSE06 gaps were within 0.1 eV of VASP's. Its effect on the slabs is untested.", "warnings": ["Nothing tests how far the two crystals would react in time, or whether this interface could be grown. Other faces, endings or oxygen contents can give very different values."], "caution": "Some of these results are doubtful; see the notes after them.", "substrate": {"formula": "YVO4", "space_group": "I4_1/amd", "lattice_lengths_A": [7.104, 7.104, 6.284], "face": "(100)", "cells_in_the_ending": 1, "outer_planes_before_relaxing": "O₂, Y₂V₂O₄ at 1.3 Å, O₂ at 2.6 Å", "on_the_relaxed_bare_face": "each element's outermost atom lies at a depth of 0.0 Å for O, 1.2 Å for V and 1.3 Å for Y", "hse06_gap_eV": 4.45, "r2scan_rvv10_gap_without_spin_orbit_coupling_eV": 3.3, "spin_orbit_coupling_included": true, "bare_ionisation_energy_eV": 8.65, "bare_electron_affinity_eV": 4.2}, "film": {"formula": "Nb4N5", "space_group": "I4/m", "lattice_lengths_A": [6.866, 6.866, 4.275], "face": "(100)", "cells_in_the_ending": 1, "outer_planes_before_relaxing": "NbN, NbN at 0.8 Å, NbN at 1.4 Å, NbN at 2.1 Å", "on_the_relaxed_bare_face": "each element's outermost atom lies at a depth of 0.0 Å for N and 0.3 Å for Nb", "note": "The lattice lengths are the unstrained crystal's, and the bare levels the strained film's.", "bare_work_function_eV": 3.26}, "fit": "3 cells of Nb₄N₅(100) on 2 of YVO₄(100), with [010] along [010], in 89.3 Å² and 252 atoms; the film is strained by +3.5% and −2.0% in the plane and −0.1% along its normal", "values": {"electron_barrier_eV": 0.28, "hole_barrier_eV": 4.17, "work_of_separation_J_per_m2": 1.39, "shortest_distance_across_A": 1.94, "interface_dipole_eV": -1.22}, "standard_errors": {"electron_barrier_eV": 0.2, "hole_barrier_eV": 0.2, "interface_dipole_eV": 0.2}, "definitions": {"electron_barrier_eV": "The substrate's conduction edge less the Fermi level.", "hole_barrier_eV": "The Fermi level less the substrate's valence edge.", "work_of_separation_J_per_m2": "The energy to part the interface into two relaxed slabs, with the film still strained.", "shortest_distance_across_A": "The shortest distance between an atom of the substrate and one of the film.", "interface_dipole_eV": "How far joining raises the film's levels against the substrate's, from where a common vacuum level puts them.", "standard_errors": "Rough allowances for tied endings, a field in a slab, charge in r²SCAN's bands or a semimetal's gap on the k-mesh. They aren't statistical, and leave out the method's own error."}, "search": ["the learned potential PET-MAD, with D3's dispersion, relaxed 30 placings of 3 pairs of endings, and has a work of separation of 1.51 J/m² for this one", "YVO₄ ends, before relaxing and in one cell of its face, in O₂, Y₂V₂O₄ at 1.3 Å, O₂ at 2.6 Å", "Nb₄N₅ ends, before relaxing and in one cell of its face, in NbN, NbN at 0.8 Å, NbN at 1.4 Å, NbN at 2.1 Å"], "other_endings": ["in the same DFT with Nb₄N₅ ending in NbN, NbN at 0.8 Å, N at 1.5 Å, NbN at 2.2 Å, which ranks 0.53 J/m² behind: electron barrier 0.32 eV, hole barrier 4.14 eV, dipole −1.52 eV and work of separation 1.04 J/m², with a bare work function of 2.99 eV for Nb₄N₅ and Nb–O nearest across (its joined cell's furthest atom, of O, moved 0.71 Å; less sure, for charge in r²SCAN's own bands)", "in the same DFT with Nb₄N₅ ending in N, NbN at 0.7 Å, NbN at 1.4 Å, NbN at 2.0 Å, which ranks 0.78 J/m² behind: electron barrier 0.38 eV, hole barrier 4.07 eV, dipole −0.09 eV and work of separation 0.68 J/m², with a bare work function of 4.48 eV for Nb₄N₅ and Nb–O nearest across (its joined cell's furthest atom, of O, moved 0.89 Å; less sure, for charge in r²SCAN's own bands)"], "bonding": "shortest distance across 1.94 Å (N–V, the film's atom first); contacts within 1.17 times their covalent radii and 0.7 Å of both atoms' shortest: N–V 1.1 per nm² at 1.94 Å, Nb–O 10.1 per nm² at 2.03–2.36 Å, N–Y 2.2 per nm² at 2.85–2.99 Å", "structure": {"cell_A": [[0.0, 7.104, 0.0], [-12.567, 0.0, 0.0], [0.0, 0.0, 48.0]], "symbols": "O O Y Y V V O O O O O O O O Y Y V V O O O O O O O O Y Y V V O O O O O O O O Y Y V V O O O O O O O O Y Y V V O O O O O O O O Y Y V V O O O O O O O O Y Y V V O O O O O O O O Y Y V V O O O O O O O O Y Y V V O O O O O O O O Y Y V V O O O O O O O O Y Y V V O O O O O O O O Y Y V V O O O O O O N N Nb N Nb Nb N Nb N N N Nb N Nb Nb N Nb N N N Nb N Nb Nb N Nb N N N Nb N Nb Nb N Nb N N N Nb N Nb Nb N Nb N N N Nb N Nb Nb N Nb N N N Nb N Nb Nb N Nb N N N Nb N Nb Nb N Nb N N N Nb N Nb Nb N Nb N N N Nb N Nb Nb N Nb N N N Nb N Nb Nb N Nb N N N Nb N Nb Nb N Nb N", "substrate_atoms": 144, "positions_from_the_learned_potential_A": [[-1.16, 3.55, 6.82], [-0.4, 0.0, 6.82], [-4.75, 7.1, 8.14], [-3.1, 3.55, 8.14], [-6.29, 3.55, 8.0], [-1.56, 7.1, 8.01], [-5.15, 2.25, 7.95], [-2.7, 1.3, 7.95], [-5.15, 4.85, 7.95], [-2.7, 5.8, 7.95], [-0.5, 7.1, 9.38], [-1.07, 3.55, 9.38], [-4.25, 7.1, 10.32], [-3.61, 3.55, 10.32], [-1.56, 3.55, 11.61], [-6.3, 7.1, 11.61], [-3.14, 7.1, 11.63], [-4.71, 3.55, 11.63], [-2.06, 5.8, 11.64], [-5.8, 4.86, 11.64], [-2.06, 1.31, 11.64], [-5.8, 2.24, 11.64], [-3.62, 3.55, 12.94], [-4.24, 0.0, 12.94], [-1.09, 3.55, 13.86], [-0.48, 0.0, 13.86], [-4.71, 0.0, 15.18], [-3.14, 3.55, 15.18], [-6.28, 3.55, 15.18], [-1.57, 0.0, 15.18], [-5.19, 2.24, 15.18], [-2.67, 1.31, 15.18], [-5.19, 4.87, 15.18], [-2.67, 5.79, 15.18], [-0.48, 0.0, 16.49], [-1.09, 3.55, 16.49], [-4.24, 0.0, 17.41], [-3.62, 3.55, 17.41], [-1.57, 3.55, 18.73], [-6.28, 0.0, 18.73], [-3.14, 0.0, 18.73], [-4.71, 3.55, 18.73], [-2.05, 5.79, 18.73], [-5.81, 4.87, 18.73], [-2.05, 1.31, 18.73], [-5.81, 2.24, 18.73], [-3.62, 3.55, 20.04], [-4.24, 0.0, 20.04], [-1.09, 3.55, 20.97], [-0.48, 0.0, 20.97], [-4.74, 0.01, 22.17], [-3.18, 3.55, 22.26], [-6.35, 3.55, 22.3], [-1.58, 7.07, 22.25], [-5.22, 2.27, 22.35], [-2.65, 1.3, 22.32], [-5.27, 4.86, 22.33], [-2.66, 5.77, 22.19], [-0.44, 6.94, 23.56], [-1.07, 3.6, 23.72], [-4.24, 6.76, 24.35], [-3.61, 3.69, 24.64], [-1.67, 3.36, 25.97], [-6.26, 0.13, 25.65], [-3.1, 7.02, 25.58], [-4.81, 3.64, 25.84], [-1.95, 5.74, 26.06], [-5.85, 4.99, 26.02], [-2.04, 1.2, 25.34], [-5.94, 2.39, 25.54], [-3.87, 3.39, 27.27], [-4.25, 0.48, 26.73], [-7.45, 3.55, 6.82], [-6.69, 0.0, 6.82], [-11.03, 7.1, 8.14], [-9.39, 3.55, 8.14], [-0.01, 3.55, 8.0], [-7.84, 7.1, 8.01], [-11.43, 2.25, 7.95], [-8.99, 1.3, 7.95], [-11.43, 4.85, 7.95], [-8.98, 5.8, 7.95], [-6.78, 7.1, 9.38], [-7.35, 3.55, 9.38], [-10.53, 7.1, 10.32], [-9.89, 3.55, 10.32], [-7.84, 3.55, 11.61], [-0.01, 7.1, 11.61], [-9.43, 7.1, 11.63], [-10.99, 3.55, 11.63], [-8.34, 5.8, 11.64], [-12.08, 4.86, 11.64], [-8.34, 1.31, 11.64], [-12.08, 2.24, 11.64], [-9.9, 3.55, 12.94], [-10.52, 0.0, 12.94], [-7.38, 3.55, 13.86], [-6.76, 0.0, 13.86], [-11.0, 0.0, 15.18], [-9.43, 3.55, 15.18], [0.0, 3.55, 15.18], [-7.85, 0.0, 15.18], [-11.47, 2.24, 15.18], [-8.95, 1.31, 15.18], [-11.47, 4.87, 15.18], [-8.95, 5.79, 15.18], [-6.76, 0.0, 16.49], [-7.38, 3.55, 16.49], [-10.52, 0.0, 17.41], [-9.9, 3.55, 17.41], [-7.85, 3.55, 18.73], [0.0, 0.0, 18.73], [-9.43, 0.0, 18.73], [-11.0, 3.55, 18.73], [-8.33, 5.79, 18.73], [-12.09, 4.87, 18.73], [-8.33, 1.31, 18.73], [-12.09, 2.24, 18.73], [-9.9, 3.55, 20.04], [-10.52, 0.0, 20.04], [-7.38, 3.55, 20.97], [-6.76, 0.0, 20.97], [-11.01, 0.0, 22.22], [-9.49, 3.57, 22.16], [-0.04, 3.56, 22.33], [-7.89, 0.03, 22.24], [-11.51, 2.25, 22.37], [-8.99, 1.33, 22.22], [-11.46, 4.84, 22.34], [-8.96, 5.81, 22.31], [-6.78, 0.14, 23.55], [-7.58, 3.56, 23.53], [-10.51, 0.17, 24.56], [-10.17, 3.53, 25.52], [-7.93, 3.65, 25.72], [-12.56, 6.98, 25.72], [-9.44, 7.02, 25.86], [-10.96, 3.19, 27.0], [-8.24, 5.88, 25.53], [-12.56, 3.95, 27.71], [-8.36, 1.3, 26.27], [-12.36, 1.95, 26.4], [-8.47, 3.75, 27.86], [-10.63, 6.37, 26.96], [-8.4, 4.43, 41.18], [-10.5, 6.45, 40.54], [-8.4, 6.26, 40.44], [-8.4, 1.34, 40.17], [-10.49, 1.26, 39.67], [-8.4, 3.4, 39.67], [-10.5, 3.39, 39.21], [-10.5, 5.6, 38.54], [-8.4, 5.45, 38.61], [-10.5, 0.57, 37.88], [-8.4, 2.75, 37.24], [-10.5, 2.69, 37.12], [-10.5, 4.73, 36.47], [-0.02, 4.8, 36.44], [-10.5, 6.84, 35.96], [-8.4, 6.94, 35.79], [-0.02, 2.08, 35.16], [-10.5, 1.82, 35.13], [-8.4, 4.05, 34.48], [-10.5, 6.27, 33.82], [-8.4, 6.02, 33.79], [-8.41, 1.14, 33.16], [-10.5, 1.24, 33.03], [-8.41, 3.25, 32.53], [-10.5, 3.36, 32.37], [-10.49, 5.62, 31.72], [-8.43, 5.33, 31.71], [-10.51, 0.46, 31.07], [-8.41, 2.67, 30.37], [-10.49, 2.4, 30.39], [-10.5, 4.77, 29.67], [-0.03, 4.9, 29.62], [-10.5, 6.91, 29.1], [-8.37, 6.75, 28.82], [-0.09, 1.72, 28.52], [-10.5, 1.87, 28.28], [-0.02, 4.43, 41.18], [-2.12, 6.45, 40.54], [-0.02, 6.26, 40.44], [-0.02, 1.34, 40.17], [-2.12, 1.26, 39.67], [-0.02, 3.4, 39.67], [-2.12, 3.39, 39.21], [-2.12, 5.6, 38.54], [-0.02, 5.45, 38.61], [-2.12, 0.57, 37.88], [-0.02, 2.75, 37.24], [-2.12, 2.69, 37.12], [-2.12, 4.73, 36.47], [-4.21, 4.8, 36.44], [-2.12, 6.84, 35.96], [-0.02, 6.94, 35.79], [-4.21, 2.08, 35.16], [-2.12, 1.82, 35.13], [-0.03, 4.05, 34.48], [-2.12, 6.27, 33.82], [-0.02, 6.02, 33.79], [-0.02, 1.15, 33.15], [-2.11, 1.28, 33.04], [-0.01, 3.27, 32.53], [-2.11, 3.38, 32.45], [-2.08, 5.47, 31.8], [-0.0, 5.36, 31.72], [-2.08, 0.45, 31.14], [-0.02, 2.75, 30.33], [-2.12, 2.45, 30.43], [-2.13, 4.68, 29.68], [-4.2, 4.85, 29.86], [-2.11, 6.85, 29.32], [-0.08, 6.8, 28.69], [-4.19, 1.58, 28.54], [-2.13, 1.69, 28.37], [-4.21, 4.43, 41.18], [-6.31, 6.45, 40.54], [-4.21, 6.26, 40.44], [-4.21, 1.34, 40.17], [-6.31, 1.26, 39.67], [-4.21, 3.4, 39.67], [-6.31, 3.39, 39.21], [-6.31, 5.6, 38.54], [-4.21, 5.45, 38.61], [-6.31, 0.57, 37.88], [-4.21, 2.75, 37.24], [-6.31, 2.69, 37.12], [-6.31, 4.73, 36.47], [-8.4, 4.8, 36.44], [-6.31, 6.84, 35.96], [-4.21, 6.94, 35.79], [-8.4, 2.08, 35.16], [-6.31, 1.82, 35.13], [-4.21, 4.05, 34.48], [-6.31, 6.27, 33.82], [-4.21, 6.02, 33.79], [-4.21, 1.15, 33.16], [-6.32, 1.28, 33.04], [-4.2, 3.25, 32.51], [-6.31, 3.36, 32.45], [-6.35, 5.42, 31.83], [-4.21, 5.41, 31.76], [-6.35, 0.44, 31.14], [-4.21, 2.67, 30.35], [-6.32, 2.46, 30.41], [-6.29, 4.65, 29.68], [-8.41, 4.83, 29.58], [-6.32, 6.81, 29.36], [-4.21, 6.72, 29.1], [-8.34, 1.7, 28.5], [-6.28, 1.63, 28.38]], "relaxed_positions_A": [[-1.16, 3.55, 6.82], [-0.4, 0.0, 6.82], [-4.75, 7.1, 8.14], [-3.1, 3.55, 8.14], [-6.29, 3.55, 8.0], [-1.56, 7.1, 8.01], [-5.15, 2.25, 7.95], [-2.7, 1.3, 7.95], [-5.15, 4.85, 7.95], [-2.7, 5.8, 7.95], [-0.5, 7.1, 9.38], [-1.07, 3.55, 9.38], [-4.25, 7.1, 10.32], [-3.61, 3.55, 10.32], [-1.56, 3.55, 11.61], [-6.3, 7.1, 11.61], [-3.14, 7.1, 11.63], [-4.71, 3.55, 11.63], [-2.06, 5.8, 11.64], [-5.8, 4.86, 11.64], [-2.06, 1.31, 11.64], [-5.8, 2.24, 11.64], [-3.62, 3.55, 12.94], [-4.24, 0.0, 12.94], [-1.09, 3.55, 13.86], [-0.48, 0.0, 13.86], [-4.71, 0.0, 15.18], [-3.14, 3.55, 15.18], [-6.28, 3.55, 15.18], [-1.57, 0.0, 15.18], [-5.19, 2.24, 15.18], [-2.67, 1.31, 15.18], [-5.19, 4.87, 15.18], [-2.67, 5.79, 15.18], [-0.48, 0.0, 16.49], [-1.09, 3.55, 16.49], [-4.24, 0.0, 17.41], [-3.62, 3.55, 17.41], [-1.57, 3.55, 18.73], [-6.28, 0.0, 18.73], [-3.14, 0.0, 18.73], [-4.71, 3.55, 18.73], [-2.05, 5.79, 18.73], [-5.81, 4.87, 18.73], [-2.05, 1.31, 18.73], [-5.81, 2.24, 18.73], [-3.62, 3.55, 20.04], [-4.24, 0.0, 20.04], [-1.09, 3.55, 20.97], [-0.48, 0.0, 20.97], [-4.74, 0.01, 22.2], [-3.19, 3.55, 22.33], [-6.35, 3.55, 22.31], [-1.59, 7.07, 22.25], [-5.21, 2.27, 22.36], [-2.66, 1.3, 22.31], [-5.26, 4.87, 22.34], [-2.68, 5.77, 22.17], [-0.46, 6.92, 23.54], [-1.08, 3.59, 23.72], [-4.22, 6.77, 24.35], [-3.58, 3.74, 24.69], [-1.66, 3.33, 26.03], [-6.28, 0.25, 25.65], [-3.09, 7.01, 25.59], [-4.8, 3.75, 25.9], [-1.93, 5.74, 26.13], [-5.83, 5.12, 26.08], [-2.01, 1.19, 25.32], [-5.94, 2.52, 25.57], [-3.93, 3.46, 27.38], [-4.26, 0.57, 26.68], [-7.45, 3.55, 6.82], [-6.69, 0.0, 6.82], [-11.03, 7.1, 8.14], [-9.39, 3.55, 8.14], [-0.01, 3.55, 8.0], [-7.84, 7.1, 8.01], [-11.43, 2.25, 7.95], [-8.99, 1.3, 7.95], [-11.43, 4.85, 7.95], [-8.98, 5.8, 7.95], [-6.78, 7.1, 9.38], [-7.35, 3.55, 9.38], [-10.53, 7.1, 10.32], [-9.89, 3.55, 10.32], [-7.84, 3.55, 11.61], [-0.01, 7.1, 11.61], [-9.43, 7.1, 11.63], [-10.99, 3.55, 11.63], [-8.34, 5.8, 11.64], [-12.08, 4.86, 11.64], [-8.34, 1.31, 11.64], [-12.08, 2.24, 11.64], [-9.9, 3.55, 12.94], [-10.52, 0.0, 12.94], [-7.38, 3.55, 13.86], [-6.76, 0.0, 13.86], [-11.0, 0.0, 15.18], [-9.43, 3.55, 15.18], [0.0, 3.55, 15.18], [-7.85, 0.0, 15.18], [-11.47, 2.24, 15.18], [-8.95, 1.31, 15.18], [-11.47, 4.87, 15.18], [-8.95, 5.79, 15.18], [-6.76, 0.0, 16.49], [-7.38, 3.55, 16.49], [-10.52, 0.0, 17.41], [-9.9, 3.55, 17.41], [-7.85, 3.55, 18.73], [0.0, 0.0, 18.73], [-9.43, 0.0, 18.73], [-11.0, 3.55, 18.73], [-8.33, 5.79, 18.73], [-12.09, 4.87, 18.73], [-8.33, 1.31, 18.73], [-12.09, 2.24, 18.73], [-9.9, 3.55, 20.04], [-10.52, 0.0, 20.04], [-7.38, 3.55, 20.97], [-6.76, 0.0, 20.97], [-11.01, 0.01, 22.27], [-9.49, 3.57, 22.21], [-0.05, 3.56, 22.34], [-7.89, 0.04, 22.24], [-11.51, 2.25, 22.35], [-9.0, 1.34, 22.21], [-11.47, 4.84, 22.34], [-8.98, 5.82, 22.32], [-6.78, 0.16, 23.54], [-7.59, 3.57, 23.53], [-10.54, 0.23, 24.54], [-10.13, 3.57, 25.41], [-7.89, 3.78, 25.73], [-12.55, 6.98, 25.69], [-9.46, 7.12, 25.87], [-10.91, 3.18, 26.88], [-8.22, 5.98, 25.58], [-12.52, 3.91, 27.71], [-8.34, 1.41, 26.26], [-12.37, 1.92, 26.4], [-8.49, 3.75, 27.84], [-10.66, 6.38, 26.95], [-8.4, 4.37, 41.18], [-10.49, 6.38, 40.55], [-8.4, 6.19, 40.44], [-8.39, 1.28, 40.17], [-10.49, 1.19, 39.67], [-8.4, 3.33, 39.68], [-10.49, 3.33, 39.22], [-10.49, 5.53, 38.54], [-8.39, 5.39, 38.61], [-10.49, 0.5, 37.89], [-8.4, 2.69, 37.24], [-10.49, 2.63, 37.12], [-10.49, 4.67, 36.47], [-0.02, 4.74, 36.44], [-10.49, 6.77, 35.96], [-8.4, 6.88, 35.79], [-0.02, 2.01, 35.17], [-10.49, 1.76, 35.14], [-8.4, 3.98, 34.48], [-10.49, 6.21, 33.82], [-8.4, 5.96, 33.79], [-8.39, 1.06, 33.14], [-10.49, 1.2, 33.04], [-8.44, 3.19, 32.55], [-10.5, 3.31, 32.37], [-10.49, 5.62, 31.64], [-8.45, 5.23, 31.71], [-10.49, 0.44, 31.05], [-8.41, 2.66, 30.35], [-10.46, 2.37, 30.37], [-10.5, 4.7, 29.65], [-0.0, 4.88, 29.59], [-10.5, 6.87, 29.04], [-8.37, 6.72, 28.76], [-0.08, 1.69, 28.5], [-10.5, 1.86, 28.24], [-0.02, 4.37, 41.18], [-2.11, 6.38, 40.55], [-0.02, 6.19, 40.44], [-0.01, 1.28, 40.17], [-2.11, 1.19, 39.67], [-0.02, 3.33, 39.68], [-2.11, 3.33, 39.22], [-2.11, 5.53, 38.54], [-0.02, 5.39, 38.61], [-2.11, 0.5, 37.89], [-0.02, 2.69, 37.24], [-2.11, 2.63, 37.12], [-2.11, 4.67, 36.47], [-4.21, 4.74, 36.44], [-2.11, 6.77, 35.96], [-0.02, 6.88, 35.79], [-4.21, 2.01, 35.17], [-2.11, 1.76, 35.14], [-0.02, 3.98, 34.48], [-2.11, 6.21, 33.82], [-0.02, 5.96, 33.79], [-0.02, 1.07, 33.14], [-2.11, 1.22, 33.01], [0.01, 3.19, 32.54], [-2.1, 3.35, 32.42], [-2.07, 5.44, 31.77], [0.02, 5.24, 31.72], [-2.08, 0.43, 31.11], [0.0, 2.71, 30.33], [-2.11, 2.48, 30.35], [-2.11, 4.64, 29.63], [-4.19, 4.81, 29.78], [-2.12, 6.83, 29.29], [-0.08, 6.77, 28.74], [-4.19, 1.58, 28.51], [-2.12, 1.69, 28.31], [-4.21, 4.37, 41.18], [-6.3, 6.38, 40.55], [-4.21, 6.19, 40.44], [-4.2, 1.28, 40.17], [-6.3, 1.19, 39.67], [-4.21, 3.33, 39.68], [-6.3, 3.33, 39.22], [-6.3, 5.53, 38.54], [-4.2, 5.39, 38.61], [-6.3, 0.5, 37.89], [-4.21, 2.69, 37.24], [-6.3, 2.63, 37.12], [-6.3, 4.67, 36.47], [-8.4, 4.74, 36.44], [-6.3, 6.77, 35.96], [-4.21, 6.88, 35.79], [-8.4, 2.01, 35.17], [-6.3, 1.76, 35.14], [-4.21, 3.98, 34.48], [-6.3, 6.21, 33.82], [-4.21, 5.96, 33.79], [-4.21, 1.07, 33.14], [-6.31, 1.22, 32.99], [-4.19, 3.2, 32.55], [-6.31, 3.33, 32.42], [-6.35, 5.37, 31.81], [-4.21, 5.26, 31.75], [-6.34, 0.41, 31.12], [-4.21, 2.68, 30.34], [-6.33, 2.5, 30.32], [-6.29, 4.61, 29.62], [-8.42, 4.83, 29.55], [-6.32, 6.8, 29.34], [-4.22, 6.69, 29.03], [-8.35, 1.68, 28.44], [-6.27, 1.6, 28.32]], "largest_force_eV_per_A": 0.039}, "notes_on_the_results": {"warnings": ["The Fermi level has reached r²SCAN's own conduction band, whose carriers hold it back, so the barriers are less sure. The edges are read just behind the relaxed atoms.", "The joined cell has rearranged, moving an atom of O in YVO₄ by 2.2 Å, and another search could end elsewhere.", "The crystals have begun to react or mix, and the values include that. These atoms have lost at least half of their shortest bonds to their own crystal, and are bonded to the other: 1 O of YVO₄ (from V to Nb)."]}, "run_times": ["structure search with the learned potential PET-MAD and D3 (252 atoms): 560 s on 16 vCPUs (AMD EPYC).", "r²SCAN+rVV10 potentials and edges of a bulk crystal in our DFT code (12 atoms): 9 s on 16 vCPUs (AMD EPYC).", "HSE06 band edges of a bulk crystal in our DFT code (12 atoms): 21 s on 16 vCPUs (Intel Xeon).", "r²SCAN+rVV10 relaxation of a slab in our DFT code, 7 runs (108 to 252 atoms): 129 to 1,858 s each on 16 vCPUs (Intel Xeon).", "r²SCAN+rVV10 single point of a slab in our DFT code, 3 runs (252 atoms): 608 to 1,113 s each on 60 vCPUs (Intel Xeon).", "r²SCAN+rVV10 single point of a slab in our DFT code, 4 runs (108 to 144 atoms): 124 to 451 s each on 16 vCPUs (AMD EPYC, Intel Xeon)."]}